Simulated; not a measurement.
{"material": "Pnma PtSi(101) on P-62m CaAgP(10-10)", "family": "metals on semiconductors and insulators", "design": {"substrate": "CaAgP", "film": "PtSi", "fit": 1}, "method": "One abrupt interface between two stoichiometric slabs in vacuum, at 0 K, with the film strained to the substrate. Indices are on the axes of each space group's standard setting. Each crystal was relaxed beforehand in r²SCAN+rVV10 in VASP. The learned potential PET-MAD ranked its faces and endings, and with D3 chose the arrangement, and but for magnetic metals and some other magnets set the film's thinning and inner displacements and each slab's far face, which DFT holds as they are. r²SCAN+rVV10 in our DFT code (PAW, 480 eV, dipole correction) relaxed up to 6 Å on each side of the interface, and the same atoms of each slab alone, for up to three pairs of endings. The values are those of the pair with the highest work of separation less the cost of its two cuts, which is the potential's less what the bare slabs gain in DFT. Band edges are those of the unstrained bulk crystals in HSE06, plus any spin–orbit shift from r²SCAN in VASP, lined up by the atoms' potentials in each slab's middle, and followed to the interface along any field there.", "check_against_measurements": {"summary": "The barriers were compared with published measurements on 249 pairs, whatever face was measured and with a pair's two barriers related by its measured gap, and were 0.45 eV off for electrons and 0.53 for holes (root mean square), with the largest misses on wide gaps. Their differences between two substrates under one metal beat predicting none, though for electrons only narrowly without the gaps of over 5 eV, but those between two metals on one substrate didn't: they were 0.44 eV off against 0.38, though 70% of those measured at 0.2 eV or more had the right sign. The works were compared with those of 62 pairs, mostly from liquid drops on ceramics or glass and then raised by 28% (the median by which the solid metals' calculated surface energies exceed their liquids' measured surface tensions), and were 0.76 J/m² too high on average, most of all on nitrides, SiC and diamond, and their differences were worse than predicting none (1.04 against 0.54 J/m²). The dipole is unchecked. Where two metals' barriers were calculated to differ by 0.65 eV or more, the measured difference was typically a third of that, so a ranking of metals is the calculation's, and may not hold in real contacts. The 25 electron barriers that were calculated at 0.6 eV or less, with 1.5 eV or more for holes, were 0.5 eV too low on average. About a fifth of the library was added after this comparison: most of its magnets, ordered alloys and semimetals, every crystal of over 24 atoms, and those with Pr, Nd or a noble gas. Eleven electron barriers with those metals, seven of them Cr's, were then 0.77 eV off, or 0.43 without Cr on BN, which was 2.2 eV too low. Three more were stopped unfinished.", "properties": {"electron barrier": {"bar": "missed, with an error in a change of substrate of 0.63 eV, against a bar of 0.40 and 1.31 for predicting no change", "least_change_taken_as_resolved": "0.65 eV"}, "hole barrier": {"bar": "missed, with an error in a change of substrate of 0.80 eV, against a bar of 0.40 and 1.71 for predicting no change", "least_change_taken_as_resolved": "0.8 eV"}}, "failed": {"a barrier's change between two metals on one substrate": "an error of 0.44 eV, against a bar of 0.40 and 0.38 for predicting no change", "work of separation": "an error in a change of 1.04 J/m², against a bar of 0.45 and 0.54 for predicting no change"}}, "known_limit": "Against measurements of liquid metals on crystals with a gap, this method's works of separation did worse than predicting no change. They are those of ideal, clean faces, and can be many times the measured ones, above all on diamond, SiC and nitrides.", "warnings": ["Nothing tests how far the two crystals would react in time, or whether this interface could be grown. Other faces, endings or oxygen contents can give very different values."], "caution": "Some of these results are doubtful; see the notes after them.", "substrate": {"formula": "CaAgP", "space_group": "P-62m", "lattice_lengths_A": [7.004, 7.004, 4.173], "face": "(10-10)", "cells_in_the_ending": 1, "outer_planes_before_relaxing": "Ag, P at 0.5 Å, Ca at 1.0 Å, Ca at 2.0 Å", "on_the_relaxed_bare_face": "each element's outermost atom lies at a depth of 0.0 Å for Ag, 0.3 Å for P and 0.5 Å for Ca", "hse06_gap_eV": 0.14, "r2scan_rvv10_gap_without_spin_orbit_coupling_eV": 0.08, "spin_orbit_coupling_included": true, "bare_ionisation_energy_eV": 3.72, "bare_electron_affinity_eV": 3.58}, "film": {"formula": "PtSi", "space_group": "Pnma", "lattice_lengths_A": [5.611, 3.606, 5.932], "face": "(101)", "cells_in_the_ending": 1, "outer_planes_before_relaxing": "Pt₂Si, Si at 0.9 Å, Si at 1.7 Å, Pt₂Si at 2.5 Å", "on_the_relaxed_bare_face": "each element's outermost atom lies at a depth of 0.0 Å for Si and 0.1 Å for Pt", "note": "The lattice lengths are the unstrained crystal's, and the bare levels the strained film's.", "bare_work_function_eV": 5.14}, "fit": "2 cells of PtSi(101) on 2 of CaAgP(10-10), with [010] along [1-210], in 58.5 Å² and 120 atoms; the film is strained by +2.2% and −2.9% in the plane and +0.8% along its normal", "values": {"electron_barrier_eV": 0.14, "hole_barrier_eV": 0.0, "work_of_separation_J_per_m2": 2.12, "shortest_distance_across_A": 2.27, "interface_dipole_eV": 1.42}, "standard_errors": {"electron_barrier_eV": 0.2, "hole_barrier_eV": 0.2, "interface_dipole_eV": 0.2}, "definitions": {"electron_barrier_eV": "The substrate's conduction edge less the Fermi level.", "hole_barrier_eV": "The Fermi level less the substrate's valence edge.", "work_of_separation_J_per_m2": "The energy to part the interface into two relaxed slabs, with the film still strained.", "shortest_distance_across_A": "The shortest distance between an atom of the substrate and one of the film.", "interface_dipole_eV": "How far joining raises the film's levels against the substrate's, from where a common vacuum level puts them.", "standard_errors": "Rough allowances for tied endings, a field in a slab, charge in r²SCAN's bands or a semimetal's gap on the k-mesh. They aren't statistical, and leave out the method's own error."}, "search": ["the learned potential PET-MAD, with D3's dispersion, relaxed 30 placings of 3 pairs of endings, and has a work of separation of 2.25 J/m² for this one", "CaAgP ends, before relaxing and in one cell of its face, in Ag, P at 0.5 Å, Ca at 1.0 Å, Ca at 2.0 Å", "PtSi ends, before relaxing and in one cell of its face, in Pt₂Si, Si at 0.9 Å, Si at 1.7 Å, Pt₂Si at 2.5 Å"], "other_endings": ["in the same DFT with CaAgP ending in Ca, P at 0.5 Å, Ag at 1.0 Å, CaAgP at 2.5 Å, which ranks 0.20 J/m² behind: electron barrier 0.31 eV, hole barrier −0.17 eV, dipole +2.43 eV and work of separation 1.89 J/m², with a bare ionisation energy of 2.55 eV for CaAgP and Pt–P nearest across (its joined cell's furthest atom, of Ca, moved 0.38 Å; less sure, for charge in r²SCAN's own bands and a negative barrier)", "in the same DFT with CaAgP ending in CaAgP, Ag at 1.5 Å, P at 2.0 Å, Ca at 2.5 Å, which ranks 0.22 J/m² behind: electron barrier 0.06 eV, hole barrier 0.08 eV, dipole +1.93 eV and work of separation 1.89 J/m², with a bare ionisation energy of 3.30 eV for CaAgP and Pt–P nearest across (its joined cell's furthest atom, of Ag, moved 0.38 Å; less sure, for charge in r²SCAN's own bands)"], "bonding": "shortest distance across 2.27 Å (Si–P, the film's atom first); contacts within 1.17 times their covalent radii and 0.7 Å of both atoms' shortest: Si–P 3.4 per nm² at 2.27–2.47 Å, Si–Ag 3.4 per nm² at 2.50–2.55 Å, Pt–P 1.7 per nm² at 2.61 Å, Pt–Ag 6.8 per nm² at 2.67–3.17 Å, Pt–Ca 3.4 per nm² at 2.91–3.05 Å, Si–Ca 1.7 per nm² at 3.13 Å", "structure": {"cell_A": [[0.0, 7.004, 0.0], [-8.346, 0.0, 0.0], [0.0, 0.0, 48.0]], "symbols": "Ca Ag P Ag P Ca Ca P Ag Ca Ag P Ag P Ca Ca P Ag Ca Ag P Ag P Ca Ca P Ag Ca Ag P Ag P Ca Ca P Ag Ca Ag P Ag P Ca Ca P Ag Ca Ag P Ag P Ca Ca P Ag Ca Ag P Ag P Ca Ca P Ag Ca Ag P Ag P Ca Ca P Ag Pt Pt Si Si Si Si Pt Pt Pt Pt Si Si Si Si Pt Pt Pt Pt Si Si Si Si Pt Pt Pt Pt Si Si Si Si Pt Pt Pt Pt Si Si Si Si Pt Pt Pt Pt Si Si Si Si Pt Pt", "substrate_atoms": 72, "positions_from_the_learned_potential_A": [[-4.17, 2.83, 6.53], [-2.08, 5.46, 6.68], [-4.17, 0.02, 6.53], [-2.09, 0.91, 8.0], [-2.09, 3.49, 8.41], [-4.17, 5.59, 9.01], [-4.17, 2.03, 10.04], [-2.09, 7.0, 10.55], [-2.09, 4.38, 11.02], [-4.17, 6.39, 12.54], [-2.09, 1.74, 12.54], [-4.17, 3.5, 12.54], [-2.09, 4.38, 14.06], [-2.09, 0.0, 14.56], [-4.17, 2.06, 15.04], [-4.17, 5.56, 16.1], [-2.09, 3.5, 16.58], [-2.09, 0.88, 17.08], [-4.17, 2.89, 18.6], [-2.09, 5.25, 18.6], [-4.17, 7.0, 18.6], [-2.09, 0.88, 20.13], [-2.09, 3.5, 20.63], [-4.17, 5.56, 21.11], [-4.17, 2.06, 22.17], [-2.09, 7.0, 22.65], [-2.09, 4.38, 23.15], [-4.17, 6.4, 24.65], [-2.08, 1.75, 24.66], [-4.18, 3.52, 24.67], [-2.06, 4.4, 26.14], [-2.07, 6.96, 26.69], [-4.16, 2.04, 27.13], [-4.17, 5.51, 28.22], [-2.19, 3.29, 28.6], [-1.93, 0.7, 29.18], [-0.0, 2.83, 6.53], [-6.26, 5.46, 6.68], [-8.34, 0.02, 6.53], [-6.26, 0.91, 8.0], [-6.26, 3.49, 8.41], [-0.0, 5.59, 9.01], [-0.0, 2.03, 10.04], [-6.26, 7.0, 10.55], [-6.26, 4.38, 11.02], [0.0, 6.39, 12.54], [-6.26, 1.74, 12.54], [0.0, 3.5, 12.54], [-6.26, 4.38, 14.06], [-6.26, 0.0, 14.56], [0.0, 2.06, 15.04], [0.0, 5.56, 16.1], [-6.26, 3.5, 16.58], [-6.26, 0.88, 17.08], [0.0, 2.89, 18.6], [-6.26, 5.25, 18.6], [0.0, 7.0, 18.6], [-6.26, 0.88, 20.13], [-6.26, 3.5, 20.63], [0.0, 5.56, 21.11], [0.0, 2.06, 22.17], [-6.26, 7.0, 22.65], [-6.26, 4.38, 23.15], [-0.0, 6.4, 24.66], [-6.26, 1.76, 24.65], [-8.34, 3.51, 24.67], [-6.3, 4.41, 26.19], [-6.25, 0.0, 26.6], [-0.02, 2.06, 27.17], [-0.01, 5.57, 28.37], [-6.32, 3.59, 28.8], [-6.26, 0.99, 28.88], [-6.71, 0.56, 41.39], [-2.61, 5.81, 41.37], [-5.05, 5.81, 41.47], [-0.22, 5.81, 40.89], [-2.29, 0.55, 39.9], [-5.83, 0.56, 39.25], [-8.3, 0.56, 39.01], [-4.19, 5.81, 38.96], [-2.37, 0.56, 37.45], [-6.59, 5.8, 37.41], [-0.68, 5.81, 37.26], [-4.19, 5.82, 36.6], [-6.26, 0.55, 35.77], [-1.41, 0.58, 35.12], [-3.89, 0.57, 34.99], [-8.02, 5.81, 34.95], [-6.25, 0.58, 33.39], [-2.1, 5.84, 33.51], [-4.55, 5.82, 33.16], [-8.15, 5.72, 32.53], [-1.74, 0.52, 31.74], [-5.33, 0.51, 31.11], [-7.8, 0.47, 31.03], [-3.51, 5.95, 31.0], [-6.71, 4.06, 41.39], [-2.61, 2.3, 41.37], [-5.05, 2.31, 41.47], [-0.22, 2.3, 40.89], [-2.29, 4.06, 39.9], [-5.83, 4.06, 39.25], [-8.3, 4.06, 39.01], [-4.19, 2.31, 38.96], [-2.37, 4.06, 37.45], [-6.59, 2.3, 37.41], [-0.68, 2.31, 37.26], [-4.19, 2.32, 36.6], [-6.26, 4.05, 35.77], [-1.41, 4.05, 35.11], [-3.85, 4.06, 34.97], [-8.03, 2.32, 34.92], [-6.2, 4.04, 33.36], [-2.09, 2.28, 33.43], [-4.52, 2.3, 33.07], [-8.15, 2.34, 32.45], [-1.86, 4.15, 30.66], [-5.13, 4.07, 30.88], [-7.7, 4.1, 30.94], [-3.58, 2.21, 30.91]], "relaxed_positions_A": [[-4.17, 2.83, 6.53], [-2.08, 5.46, 6.68], [-4.17, 0.02, 6.53], [-2.09, 0.91, 8.0], [-2.09, 3.49, 8.41], [-4.17, 5.59, 9.01], [-4.17, 2.03, 10.04], [-2.09, 7.0, 10.55], [-2.09, 4.38, 11.02], [-4.17, 6.39, 12.54], [-2.09, 1.74, 12.54], [-4.17, 3.5, 12.54], [-2.09, 4.38, 14.06], [-2.09, 0.0, 14.56], [-4.17, 2.06, 15.04], [-4.17, 5.56, 16.1], [-2.09, 3.5, 16.58], [-2.09, 0.88, 17.08], [-4.17, 2.89, 18.6], [-2.09, 5.25, 18.6], [-4.17, 7.0, 18.6], [-2.09, 0.88, 20.13], [-2.09, 3.5, 20.63], [-4.17, 5.56, 21.11], [-4.17, 2.06, 22.17], [-2.09, 7.0, 22.65], [-2.09, 4.38, 23.15], [-4.17, 6.39, 24.67], [-2.09, 1.74, 24.68], [-4.19, 3.5, 24.69], [-2.07, 4.41, 26.14], [-2.08, 6.96, 26.7], [-4.18, 2.04, 27.18], [-4.16, 5.49, 28.28], [-2.15, 3.3, 28.59], [-1.95, 0.71, 29.22], [-0.0, 2.83, 6.53], [-6.26, 5.46, 6.68], [-8.34, 0.02, 6.53], [-6.26, 0.91, 8.0], [-6.26, 3.49, 8.41], [-0.0, 5.59, 9.01], [-0.0, 2.03, 10.04], [-6.26, 7.0, 10.55], [-6.26, 4.38, 11.02], [0.0, 6.39, 12.54], [-6.26, 1.74, 12.54], [0.0, 3.5, 12.54], [-6.26, 4.38, 14.06], [-6.26, 0.0, 14.56], [0.0, 2.06, 15.04], [0.0, 5.56, 16.1], [-6.26, 3.5, 16.58], [-6.26, 0.88, 17.08], [0.0, 2.89, 18.6], [-6.26, 5.25, 18.6], [0.0, 7.0, 18.6], [-6.26, 0.88, 20.13], [-6.26, 3.5, 20.63], [0.0, 5.56, 21.11], [0.0, 2.06, 22.17], [-6.26, 7.0, 22.65], [-6.26, 4.38, 23.15], [-0.0, 6.39, 24.68], [-6.26, 1.76, 24.66], [-8.34, 3.49, 24.67], [-6.31, 4.41, 26.2], [-6.24, -0.0, 26.61], [-0.01, 2.05, 27.19], [-0.02, 5.57, 28.4], [-6.33, 3.56, 28.81], [-6.25, 0.94, 28.91], [-6.73, 0.63, 41.44], [-2.63, 5.88, 41.42], [-5.07, 5.89, 41.52], [-0.24, 5.88, 40.93], [-2.31, 0.63, 39.94], [-5.85, 0.63, 39.3], [-8.32, 0.63, 39.05], [-4.21, 5.88, 39.01], [-2.39, 0.63, 37.5], [-6.61, 5.88, 37.45], [-0.7, 5.88, 37.31], [-4.21, 5.89, 36.64], [-6.28, 0.62, 35.82], [-1.4, 0.64, 35.16], [-3.86, 0.64, 35.04], [-7.99, 5.89, 35.0], [-6.2, 0.66, 33.44], [-2.06, 5.9, 33.56], [-4.51, 5.88, 33.23], [-8.14, 5.76, 32.6], [-1.7, 0.55, 31.76], [-5.23, 0.53, 31.16], [-7.74, 0.5, 31.08], [-3.46, 5.9, 31.08], [-6.73, 4.13, 41.44], [-2.63, 2.38, 41.42], [-5.07, 2.38, 41.52], [-0.24, 2.38, 40.93], [-2.31, 4.13, 39.94], [-5.85, 4.13, 39.3], [-8.32, 4.13, 39.05], [-4.21, 2.38, 39.01], [-2.39, 4.14, 37.5], [-6.61, 2.38, 37.45], [-0.7, 2.38, 37.31], [-4.21, 2.39, 36.64], [-6.28, 4.12, 35.82], [-1.39, 4.12, 35.15], [-3.82, 4.12, 35.02], [-8.01, 2.38, 34.98], [-6.16, 4.11, 33.42], [-2.04, 2.33, 33.44], [-4.48, 2.38, 33.16], [-8.07, 2.38, 32.55], [-1.75, 4.19, 30.63], [-5.11, 4.07, 30.9], [-7.64, 4.13, 30.99], [-3.54, 2.27, 30.98]], "largest_force_eV_per_A": 0.049}, "notes_on_the_results": {"warnings": ["The Fermi level has reached r²SCAN's own valence band, whose carriers hold it back, so the barriers are less sure. The edges are read just behind the relaxed atoms."]}, "run_times": ["structure search with the learned potential PET-MAD and D3 (120 atoms): 312 s on 16 vCPUs (AMD EPYC).", "r²SCAN+rVV10 potentials and edges of a bulk crystal in our DFT code (9 atoms): 7 s on 16 vCPUs (AMD EPYC).", "HSE06 band edges of a bulk crystal in our DFT code (9 atoms): 9 s on 16 vCPUs (AMD EPYC).", "r²SCAN+rVV10 relaxation of a slab in our DFT code, 7 runs (48 to 120 atoms): 61 to 740 s each on 16 vCPUs (AMD EPYC, Intel Xeon).", "r²SCAN+rVV10 single point of a slab in our DFT code, 7 runs (48 to 120 atoms): 76 to 457 s each on 16 vCPUs (AMD EPYC, Intel Xeon)."]}